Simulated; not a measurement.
{"series": "Reactions with SiH2Cl2 in the gas: exchange of ligands, by its Si–H, at a precursor's acac", "what_changes": "the precursor, which may be a fragment of one or the product of its earlier exchanges, and may never have been made", "about": "These values are gathered from the members' own records, and the series may have further members that aren't given here. A pair of members is compared in the methods that have both. The methods disagree on it if two put it in opposite orders, each by more than any stated margin, and it's otherwise too close to tell if one is within that margin. Signs are counted likewise. A percentage is null where the mean size is within the margin. Agreement between methods doesn't show that they're right.", "quantities": [{"quantity": "the reaction's enthalpy at 298 K, in kJ/mol", "methods_and_checks": ["Single points in def2-TZVPD in PySCF, on ωB97X-D3(BJ) structures (or in a few cases ωB97X-V's) that the learned potential OrbMol-v2 proposed, with harmonic thermal terms. Each is one reaction of free molecules in the gas, which was listed by rule, and the pair may react faster in another way. Against measurements on small molecules, ωB97M-V missed three of our five marks. Its reaction enthalpies are off by 7 kJ/mol on average (8%) in 27 cases with no transition metal, which passed, and by 20 (24%) in 14 with one, which missed. Its 16 rates of abstraction are off threefold on average, which passed. Its 12 other rates are off twentyfold, and their changes between like cases by 106%, which missed. The worst are its only two of transition metals: Ti(NMe2)4 with NH3 is ten million times too slow, for no known reason, and Fe(CO)4 with H2, which changes spin, 20,000 times too fast. Its 20 activation energies are off by 7 kJ/mol (42%), which missed. In that order CCSD(T), which lacks that Ti case, is off by 6%, 16%, elevenfold, eightfold and 21%. Four more cases have no calculated rate. Nearly all the rates are of silanes and germanes, and none is of Mo, W, Ru, Rh or Ir, nor of an exchange between centres, a silylation, an addition to an oxo or a transfer of O."], "members": [{"member": "Co(acac)2 + SiH2Cl2 → CoH(acac) + SiHCl2OC(CH3)(CHC(CH3)(O)) (acac is acetylacetonate, C5H7O2) (Co(acac)2 as a quartet) (CoH(acac) as a quartet)", "ωB97M-V": 111.5, "PW6B95-D3(BJ)": 114.9, "PBE0-D3(BJ)": 116.5, "r²SCAN-D4": 117.5}, {"member": "Cu(acac)2 + SiH2Cl2 → CuH(acac) + SiHCl2OC(CH3)(CHC(CH3)(O)) (acac is acetylacetonate, C5H7O2)", "ωB97M-V": 69.2, "PW6B95-D3(BJ)": 74.9, "PBE0-D3(BJ)": 76.4, "r²SCAN-D4": 80.6}, {"member": "Ir(acac)(CO)2 + SiH2Cl2 → IrH(CO)2 + SiHCl2OC(CH3)(CHC(CH3)(O)) (acac is acetylacetonate, C5H7O2)", "ωB97M-V": 107.5, "PW6B95-D3(BJ)": 105.9, "PBE0-D3(BJ)": 112.4, "r²SCAN-D4": 119.1}, {"member": "Ir(acac)(cod) + SiH2Cl2 → IrH(cod) + SiHCl2OC(CH3)(CHC(CH3)(O)) (acac is acetylacetonate, C5H7O2) (cod is 1,5-cyclooctadiene, C8H12)", "note": "Its own record has doubts.", "ωB97M-V": 118.9, "PW6B95-D3(BJ)": 114.9, "PBE0-D3(BJ)": 119.0, "r²SCAN-D4": 124.1}, {"member": "MoO2(acac)2 + SiH2Cl2 → MoH(O)2(acac) + SiHCl2OC(CH3)(CHC(CH3)(O)) (acac is acetylacetonate, C5H7O2)", "ωB97M-V": 34.7, "PW6B95-D3(BJ)": 39.6, "PBE0-D3(BJ)": 39.4, "r²SCAN-D4": 55.2}, {"member": "Ni(acac)2 + SiH2Cl2 → NiH(acac) + SiHCl2OC(CH3)(CHC(CH3)(O)) (acac is acetylacetonate, C5H7O2) (Ni(acac)2 as a triplet) (NiH(acac) as a triplet)", "note": "Its own record has doubts.", "ωB97M-V": 92.0, "PW6B95-D3(BJ)": 95.3, "PBE0-D3(BJ)": 97.8, "r²SCAN-D4": 100.1}, {"member": "Pt(acac)2 + SiH2Cl2 → PtH(acac) + SiHCl2OC(CH3)(CHC(CH3)(O)) (acac is acetylacetonate, C5H7O2)", "note": "Its own record has doubts.", "ωB97M-V": 79.0, "PW6B95-D3(BJ)": 85.4, "PBE0-D3(BJ)": 91.1, "r²SCAN-D4": 107.0}, {"member": "Rh(acac)(cod) + SiH2Cl2 → RhH(cod) + SiHCl2OC(CH3)(CHC(CH3)(O)) (acac is acetylacetonate, C5H7O2) (cod is 1,5-cyclooctadiene, C8H12)", "note": "Its own record has doubts.", "ωB97M-V": 102.8, "PW6B95-D3(BJ)": 101.2, "PBE0-D3(BJ)": 104.0, "r²SCAN-D4": 114.1}, {"member": "Ru(acac)2(CO)2 + SiH2Cl2 → RuH(acac)(CO)2 + SiHCl2OC(CH3)(CHC(CH3)(O)) (acac is acetylacetonate, C5H7O2)", "note": "Its own record has doubts.", "ωB97M-V": -10.1, "PW6B95-D3(BJ)": -19.0, "PBE0-D3(BJ)": -20.4, "r²SCAN-D4": -5.8}], "agreement": {"margin": 4.0, "all methods": {"on_each_member's_sign": {"agree": 9, "disagree": 0}, "on_each_pair's_order": {"agree": 32, "disagree": 1, "too_close_to_tell": 3}}, "PW6B95-D3(BJ) against ωB97M-V": {"on_each_member's_sign": {"agree": 9, "disagree": 0}, "on_each_pair's_order": {"agree": 34, "disagree": 0, "too_close_to_tell": 2}, "mean_difference": 0.844, "mean_absolute_difference_as_percent_of_the_mean_size": 5.5, "mean_absolute_difference_in_changes_between_members_as_percent_of_their_mean_size": 12.8}, "PBE0-D3(BJ) against ωB97M-V": {"on_each_member's_sign": {"agree": 9, "disagree": 0}, "on_each_pair's_order": {"agree": 34, "disagree": 0, "too_close_to_tell": 2}, "mean_difference": 3.41, "mean_absolute_difference_as_percent_of_the_mean_size": 7.1, "mean_absolute_difference_in_changes_between_members_as_percent_of_their_mean_size": 14.2}, "r²SCAN-D4 against ωB97M-V": {"on_each_member's_sign": {"agree": 9, "disagree": 0}, "on_each_pair's_order": {"agree": 33, "disagree": 1, "too_close_to_tell": 2}, "mean_difference": 11.8, "mean_absolute_difference_as_percent_of_the_mean_size": 14.7, "mean_absolute_difference_in_changes_between_members_as_percent_of_their_mean_size": 18.3}}}, {"quantity": "the enthalpy of the fastest path's highest saddle over the free reactants at 298 K, in kJ/mol", "methods_and_checks": ["Single points in def2-TZVPD in PySCF, on ωB97X-D3(BJ) structures (or in a few cases ωB97X-V's) that the learned potential OrbMol-v2 proposed, with harmonic thermal terms. Each is one reaction of free molecules in the gas, which was listed by rule, and the pair may react faster in another way. Against measurements on small molecules, ωB97M-V missed three of our five marks. Its reaction enthalpies are off by 7 kJ/mol on average (8%) in 27 cases with no transition metal, which passed, and by 20 (24%) in 14 with one, which missed. Its 16 rates of abstraction are off threefold on average, which passed. Its 12 other rates are off twentyfold, and their changes between like cases by 106%, which missed. The worst are its only two of transition metals: Ti(NMe2)4 with NH3 is ten million times too slow, for no known reason, and Fe(CO)4 with H2, which changes spin, 20,000 times too fast. Its 20 activation energies are off by 7 kJ/mol (42%), which missed. In that order CCSD(T), which lacks that Ti case, is off by 6%, 16%, elevenfold, eightfold and 21%. Four more cases have no calculated rate. Nearly all the rates are of silanes and germanes, and none is of Mo, W, Ru, Rh or Ir, nor of an exchange between centres, a silylation, an addition to an oxo or a transfer of O."], "members": [{"member": "Co(acac)2 + SiH2Cl2 → CoH(acac) + SiHCl2OC(CH3)(CHC(CH3)(O)) (acac is acetylacetonate, C5H7O2) (Co(acac)2 as a quartet) (CoH(acac) as a quartet)", "ωB97M-V": 52.8, "PW6B95-D3(BJ)": 48.9, "PBE0-D3(BJ)": 52.1, "r²SCAN-D4": 50.6}, {"member": "Cu(acac)2 + SiH2Cl2 → CuH(acac) + SiHCl2OC(CH3)(CHC(CH3)(O)) (acac is acetylacetonate, C5H7O2)", "ωB97M-V": 44.8, "PW6B95-D3(BJ)": 38.4, "PBE0-D3(BJ)": 43.5, "r²SCAN-D4": 46.1}, {"member": "Ir(acac)(CO)2 + SiH2Cl2 → IrH(CO)2 + SiHCl2OC(CH3)(CHC(CH3)(O)) (acac is acetylacetonate, C5H7O2)", "ωB97M-V": 85.8, "PW6B95-D3(BJ)": 86.9, "PBE0-D3(BJ)": 84.1, "r²SCAN-D4": 89.3}, {"member": "MoO2(acac)2 + SiH2Cl2 → MoH(O)2(acac) + SiHCl2OC(CH3)(CHC(CH3)(O)) (acac is acetylacetonate, C5H7O2)", "ωB97M-V": 87.6, "PW6B95-D3(BJ)": 74.5, "PBE0-D3(BJ)": 76.9, "r²SCAN-D4": 83.9}, {"member": "Pt(acac)2 + SiH2Cl2 → PtH(acac) + SiHCl2OC(CH3)(CHC(CH3)(O)) (acac is acetylacetonate, C5H7O2)", "note": "Its own record has doubts.", "ωB97M-V": 101.6, "PBE0-D3(BJ)": 99.8, "r²SCAN-D4": 100.1}, {"member": "Ru(acac)2(CO)2 + SiH2Cl2 → RuH(acac)(CO)2 + SiHCl2OC(CH3)(CHC(CH3)(O)) (acac is acetylacetonate, C5H7O2)", "note": "Its own record has doubts.", "ωB97M-V": 69.4, "PW6B95-D3(BJ)": 66.2, "PBE0-D3(BJ)": 72.9, "r²SCAN-D4": 82.1}], "agreement": {"margin": 4.0, "all methods": {"on_each_member's_sign": {"agree": 6, "disagree": 0}, "on_each_pair's_order": {"agree": 13, "disagree": 0, "too_close_to_tell": 2}}, "PBE0-D3(BJ) against ωB97M-V": {"on_each_member's_sign": {"agree": 6, "disagree": 0}, "on_each_pair's_order": {"agree": 13, "disagree": 0, "too_close_to_tell": 2}, "mean_difference": -2.12, "mean_absolute_difference_as_percent_of_the_mean_size": 4.5, "mean_absolute_difference_in_changes_between_members_as_percent_of_their_mean_size": 18.5}, "r²SCAN-D4 against ωB97M-V": {"on_each_member's_sign": {"agree": 6, "disagree": 0}, "on_each_pair's_order": {"agree": 13, "disagree": 0, "too_close_to_tell": 2}, "mean_difference": 1.68, "mean_absolute_difference_as_percent_of_the_mean_size": 5.6, "mean_absolute_difference_in_changes_between_members_as_percent_of_their_mean_size": 25.2}, "PW6B95-D3(BJ) against ωB97M-V": {"on_each_member's_sign": {"agree": 5, "disagree": 0}, "on_each_pair's_order": {"agree": 9, "disagree": 0, "too_close_to_tell": 1}, "mean_difference": -5.1, "mean_absolute_difference_as_percent_of_the_mean_size": 8.1, "mean_absolute_difference_in_changes_between_members_as_percent_of_their_mean_size": 26.6}}}]}